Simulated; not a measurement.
{"series": "Reactions with GeH4 in the gas: exchange of ligands, by its Ge–H, at a precursor's C2H5", "what_changes": "the precursor, which may be a fragment of one or the product of its earlier exchanges, and may never have been made", "about": "These values are gathered from the members' own records, and the series may have further members that aren't given here. A pair of members is compared in the methods that have both. The methods disagree on it if two put it in opposite orders, each by more than any stated margin, and it's otherwise too close to tell if one is within that margin. Signs are counted likewise. A percentage is null where the mean size is within the margin. Agreement between methods doesn't show that they're right.", "quantities": [{"quantity": "the reaction's enthalpy at 298 K, in kJ/mol", "methods_and_checks": ["Single points in def2-TZVPD in PySCF, on ωB97X-D3(BJ) structures (or in a few cases ωB97X-V's) that the learned potential OrbMol-v2 proposed, with harmonic thermal terms. Each is one reaction of free molecules in the gas, which was listed by rule, and the pair may react faster in another way. Against measurements on small molecules, ωB97M-V missed three of our five marks. Its reaction enthalpies are off by 7 kJ/mol on average (8%) in 27 cases with no transition metal, which passed, and by 20 (24%) in 14 with one, which missed. Its 16 rates of abstraction are off threefold on average, which passed. Its 12 other rates are off twentyfold, and their changes between like cases by 106%, which missed. The worst are its only two of transition metals: Ti(NMe2)4 with NH3 is ten million times too slow, for no known reason, and Fe(CO)4 with H2, which changes spin, 20,000 times too fast. Its 20 activation energies are off by 7 kJ/mol (42%), which missed. In that order CCSD(T), which lacks that Ti case, is off by 6%, 16%, elevenfold, eightfold and 21%. Four more cases have no calculated rate. Nearly all the rates are of silanes and germanes, and none is of Mo, W, Ru, Rh or Ir, nor of an exchange between centres, a silylation, an addition to an oxo or a transfer of O."], "members": [{"member": "Ga(C2H5)3 + GeH4 → GaH(C2H5)2 + GeH3CH2CH3", "ωB97M-V": -0.5, "PW6B95-D3(BJ)": -0.4, "PBE0-D3(BJ)": -0.9, "r²SCAN-D4": 0.6}, {"member": "Ru(C2H5)Cp(CO)2 + GeH4 → RuHCp(CO)2 + GeH3CH2CH3 (Cp is cyclopentadienyl, C5H5)", "note": "Its own record has doubts.", "ωB97M-V": -51.3, "PW6B95-D3(BJ)": -48.1, "PBE0-D3(BJ)": -51.7, "r²SCAN-D4": -47.1}], "agreement": {"margin": 4.0, "all methods": {"on_each_member's_sign": {"agree": 1, "disagree": 0, "too_close_to_tell": 1}, "on_each_pair's_order": {"agree": 1, "disagree": 0}}, "PW6B95-D3(BJ) against ωB97M-V": {"on_each_member's_sign": {"agree": 1, "disagree": 0, "too_close_to_tell": 1}, "on_each_pair's_order": {"agree": 1, "disagree": 0}, "mean_difference": 1.65, "mean_absolute_difference_as_percent_of_the_mean_size": 6.4, "mean_absolute_difference_in_changes_between_members_as_percent_of_their_mean_size": 6.1}, "PBE0-D3(BJ) against ωB97M-V": {"on_each_member's_sign": {"agree": 1, "disagree": 0, "too_close_to_tell": 1}, "on_each_pair's_order": {"agree": 1, "disagree": 0}, "mean_difference": -0.4, "mean_absolute_difference_as_percent_of_the_mean_size": 1.5, "mean_absolute_difference_in_changes_between_members_as_percent_of_their_mean_size": 0.0}, "r²SCAN-D4 against ωB97M-V": {"on_each_member's_sign": {"agree": 1, "disagree": 0, "too_close_to_tell": 1}, "on_each_pair's_order": {"agree": 1, "disagree": 0}, "mean_difference": 2.65, "mean_absolute_difference_as_percent_of_the_mean_size": 10.2, "mean_absolute_difference_in_changes_between_members_as_percent_of_their_mean_size": 6.1}}}, {"quantity": "the enthalpy of the fastest path's highest saddle over the free reactants at 298 K, in kJ/mol", "methods_and_checks": ["Single points in def2-TZVPD in PySCF, on ωB97X-D3(BJ) structures (or in a few cases ωB97X-V's) that the learned potential OrbMol-v2 proposed, with harmonic thermal terms. Each is one reaction of free molecules in the gas, which was listed by rule, and the pair may react faster in another way. Against measurements on small molecules, ωB97M-V missed three of our five marks. Its reaction enthalpies are off by 7 kJ/mol on average (8%) in 27 cases with no transition metal, which passed, and by 20 (24%) in 14 with one, which missed. Its 16 rates of abstraction are off threefold on average, which passed. Its 12 other rates are off twentyfold, and their changes between like cases by 106%, which missed. The worst are its only two of transition metals: Ti(NMe2)4 with NH3 is ten million times too slow, for no known reason, and Fe(CO)4 with H2, which changes spin, 20,000 times too fast. Its 20 activation energies are off by 7 kJ/mol (42%), which missed. In that order CCSD(T), which lacks that Ti case, is off by 6%, 16%, elevenfold, eightfold and 21%. Four more cases have no calculated rate. Nearly all the rates are of silanes and germanes, and none is of Mo, W, Ru, Rh or Ir, nor of an exchange between centres, a silylation, an addition to an oxo or a transfer of O."], "members": [{"member": "Ga(C2H5)3 + GeH4 → GaH(C2H5)2 + GeH3CH2CH3", "ωB97M-V": 124.8, "PW6B95-D3(BJ)": 114.2, "PBE0-D3(BJ)": 111.8, "r²SCAN-D4": 110.2}, {"member": "Ru(C2H5)Cp(CO)2 + GeH4 → RuHCp(CO)2 + GeH3CH2CH3 (Cp is cyclopentadienyl, C5H5)", "note": "Its own record has doubts.", "ωB97M-V": 193.6, "PW6B95-D3(BJ)": 185.2, "PBE0-D3(BJ)": 179.0, "r²SCAN-D4": 177.5}], "agreement": {"margin": 4.0, "all methods": {"on_each_member's_sign": {"agree": 2, "disagree": 0}, "on_each_pair's_order": {"agree": 1, "disagree": 0}}, "PW6B95-D3(BJ) against ωB97M-V": {"on_each_member's_sign": {"agree": 2, "disagree": 0}, "on_each_pair's_order": {"agree": 1, "disagree": 0}, "mean_difference": -9.5, "mean_absolute_difference_as_percent_of_the_mean_size": 6.0, "mean_absolute_difference_in_changes_between_members_as_percent_of_their_mean_size": 3.2}, "PBE0-D3(BJ) against ωB97M-V": {"on_each_member's_sign": {"agree": 2, "disagree": 0}, "on_each_pair's_order": {"agree": 1, "disagree": 0}, "mean_difference": -13.8, "mean_absolute_difference_as_percent_of_the_mean_size": 8.7, "mean_absolute_difference_in_changes_between_members_as_percent_of_their_mean_size": 2.3}, "r²SCAN-D4 against ωB97M-V": {"on_each_member's_sign": {"agree": 2, "disagree": 0}, "on_each_pair's_order": {"agree": 1, "disagree": 0}, "mean_difference": -15.3, "mean_absolute_difference_as_percent_of_the_mean_size": 9.6, "mean_absolute_difference_in_changes_between_members_as_percent_of_their_mean_size": 2.2}}}]}